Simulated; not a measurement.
{"series": "Local modes of La_Hf–H_i(-2) across hosts", "what_changes": "the host", "about": "These values are gathered from the members' own records, and the series may have further members that aren't given here. A pair of members is compared in the methods that have both. The methods disagree on it if two put it in opposite orders, each by more than any stated margin, and it's otherwise too close to tell if one is within that margin. Signs are counted likewise. A percentage is null where the mean size is within the margin. Agreement between methods doesn't show that they're right.", "quantities": [{"quantity": "the harmonic wavenumber of the highest local vibrational mode of the defect's light atoms and their neighbours, in cm⁻¹", "methods_and_checks": ["Plane-wave PAW DFT in VASP, by finite displacements, in cells of 64 to 224 sites. Each method relaxes the defect itself, on one fixed lattice. A mode counts as local only outside the host's phonon bands, so a defect with none may still vibrate faster than one whose mode lies in a gap between them. Another method's value is for the mode that is highest in r²SCAN, though it may not be that method's own highest. It's r²SCAN's value times their ratio, which may be from a smaller cell or fewer k-points. A small v is a vacancy. For modes of H, r²SCAN passed a check against 43 measured lines, mostly stretches, in Si, Ge, III–V and II–VI compounds and oxides. Taking the anharmonic fundamental where one is given, it was 3.3% off on average and 12% at worst, and its changes between defects in one host were 15% off, with the right sign in all 61 that were over 3%. Ten of those stretches have only a harmonic value, which was 5% too high on average. With the same anharmonic shifts, HSE06 was about 4% off (mostly too high), PBEsol 6% (mostly too low) and RPBE 3%."], "members": [{"member": "Hf₀.₅Zr₀.₅O₂ in hafnia's polar orthorhombic form, with Hf and Zr in alternate (001) planes", "note": "In r²SCAN it lies 88% above the host's phonon bands. The light atom with the largest share is H (98%), which is nearest to Zr at 2.01 Å and Hf at 2.15 Å.", "r²SCAN": 1474.0, "HSE06": 1477.0, "PBEsol": 1413.0, "RPBE": 1461.0}, {"member": "monoclinic HfO₂", "note": "In r²SCAN it lies 66% above the host's phonon bands. The light atom with the largest share is H (97%), which is nearest to Hf at 2.04 Å and Hf at 2.10 Å.", "r²SCAN": 1364.0, "HSE06": 1371.0, "PBEsol": 1307.0, "RPBE": 1355.0}, {"member": "polar orthorhombic HfO₂", "note": "In r²SCAN it lies 89% above the host's phonon bands. The light atom with the largest share is H (98%), which is nearest to Hf at 2.02 Å and Hf at 2.11 Å.", "r²SCAN": 1483.0, "HSE06": 1473.0, "PBEsol": 1429.0, "RPBE": 1479.0}], "agreement": {"margin": 10.0, "all methods": {"on_each_member's_sign": {"agree": 3, "disagree": 0}, "on_each_pair's_order": {"agree": 2, "disagree": 0, "too_close_to_tell": 1}}, "HSE06 against r²SCAN": {"on_each_member's_sign": {"agree": 3, "disagree": 0}, "on_each_pair's_order": {"agree": 2, "disagree": 0, "too_close_to_tell": 1}, "mean_difference": 0.0, "mean_absolute_difference_as_percent_of_the_mean_size": 0.5, "mean_absolute_difference_in_changes_between_members_as_percent_of_their_mean_size": 14.3}, "PBEsol against r²SCAN": {"on_each_member's_sign": {"agree": 3, "disagree": 0}, "on_each_pair's_order": {"agree": 2, "disagree": 0, "too_close_to_tell": 1}, "mean_difference": -57.3, "mean_absolute_difference_as_percent_of_the_mean_size": 4.0, "mean_absolute_difference_in_changes_between_members_as_percent_of_their_mean_size": 5.9}, "RPBE against r²SCAN": {"on_each_member's_sign": {"agree": 3, "disagree": 0}, "on_each_pair's_order": {"agree": 2, "disagree": 0, "too_close_to_tell": 1}, "mean_difference": -8.67, "mean_absolute_difference_as_percent_of_the_mean_size": 0.6, "mean_absolute_difference_in_changes_between_members_as_percent_of_their_mean_size": 7.6}}}]}